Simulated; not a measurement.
{"material": "I4/mcm CuAl₂(110) on P4₂/mnm FeF₂(101)", "family": "metals on semiconductors and insulators", "design": {"substrate": "FeF2", "film": "CuAl2", "fit": 1}, "method": "One abrupt interface between two stoichiometric slabs in vacuum, at 0 K, with the film strained to the substrate. Indices are on the axes of each space group's standard setting. Each crystal was relaxed beforehand in r²SCAN+rVV10 in VASP. The learned potential PET-MAD ranked its faces and endings, and with D3 chose the arrangement, and but for magnetic metals and some other magnets set the film's thinning and inner displacements and each slab's far face, which DFT holds as they are. r²SCAN+rVV10 in our DFT code (PAW, 480 eV, dipole correction) relaxed up to 6 Å on each side of the interface, and the same atoms of each slab alone, for up to three pairs of endings. The values are those of the pair with the highest work of separation less the cost of its two cuts, which is the potential's less what the bare slabs gain in DFT. Band edges are those of the unstrained bulk crystals in HSE06, plus any spin–orbit shift from r²SCAN in VASP, lined up by the atoms' potentials in each slab's middle, and followed to the interface along any field there.", "check_against_measurements": {"summary": "The barriers were compared with published measurements on 249 pairs, whatever face was measured and with a pair's two barriers related by its measured gap, and were 0.45 eV off for electrons and 0.53 for holes (root mean square), with the largest misses on wide gaps. Their differences between two substrates under one metal beat predicting none, though for electrons only narrowly without the gaps of over 5 eV, but those between two metals on one substrate didn't: they were 0.44 eV off against 0.38, though 70% of those measured at 0.2 eV or more had the right sign. The works were compared with those of 62 pairs, mostly from liquid drops on ceramics or glass and then raised by 28% (the median by which the solid metals' calculated surface energies exceed their liquids' measured surface tensions), and were 0.76 J/m² too high on average, most of all on nitrides, SiC and diamond, and their differences were worse than predicting none (1.04 against 0.54 J/m²). The dipole is unchecked. Where two metals' barriers were calculated to differ by 0.65 eV or more, the measured difference was typically a third of that, so a ranking of metals is the calculation's, and may not hold in real contacts. The 25 electron barriers that were calculated at 0.6 eV or less, with 1.5 eV or more for holes, were 0.5 eV too low on average. About a fifth of the library was added after this comparison: most of its magnets, ordered alloys and semimetals, every crystal of over 24 atoms, and those with Pr, Nd or a noble gas. Eleven electron barriers with those metals, seven of them Cr's, were then 0.77 eV off, or 0.43 without Cr on BN, which was 2.2 eV too low. Three more were stopped unfinished.", "properties": {"electron barrier": {"bar": "missed, with an error in a change of substrate of 0.63 eV, against a bar of 0.40 and 1.31 for predicting no change", "least_change_taken_as_resolved": "0.65 eV"}, "hole barrier": {"bar": "missed, with an error in a change of substrate of 0.80 eV, against a bar of 0.40 and 1.71 for predicting no change", "least_change_taken_as_resolved": "0.8 eV"}}, "failed": {"a barrier's change between two metals on one substrate": "an error of 0.44 eV, against a bar of 0.40 and 0.38 for predicting no change", "work of separation": "an error in a change of 1.04 J/m², against a bar of 0.45 and 0.54 for predicting no change"}}, "known_limit": "Against measurements of liquid metals on crystals with a gap, this method's works of separation did worse than predicting no change. They are those of ideal, clean faces, and can be many times the measured ones, above all on diamond, SiC and nitrides.", "warnings": ["HSE06 can miss a magnet's gap by over 1 eV. It makes those of iron(III)'s and chromium(III)'s oxides too wide, and those of manganese(II)'s compounds too narrow.", "Nothing tests how far the two crystals would react in time, or whether this interface could be grown. Other faces, endings or oxygen contents can give very different values."], "caution": "Some of these results are doubtful; see the notes after them.", "substrate": {"formula": "FeF2", "space_group": "P4_2/mnm", "lattice_lengths_A": [4.618, 4.618, 3.331], "face": "(101)", "cells_in_the_ending": 1, "outer_planes_before_relaxing": "F₂, Fe₂ at 0.8 Å, F₂ at 1.6 Å, F₂ at 2.7 Å", "on_the_relaxed_bare_face": "each element's outermost atom lies at a depth of 0.0 Å for F and 0.8 Å for Fe", "space_group_note": "The group is that without the spins. The cell was relaxed in a magnetic order of lower symmetry.", "hse06_gap_eV": 3.71, "r2scan_rvv10_gap_without_spin_orbit_coupling_eV": 1.29, "spin_orbit_coupling_included": false, "bare_ionisation_energy_eV": 5.98, "bare_electron_affinity_eV": 2.27}, "film": {"formula": "CuAl2", "space_group": "I4/mcm", "lattice_lengths_A": [5.99, 5.99, 4.791], "face": "(110)", "cells_in_the_ending": 1, "outer_planes_before_relaxing": "Al₂, Al at 1.3 Å, Cu₂ at 2.1 Å, Al at 2.9 Å", "on_the_relaxed_bare_face": "each element's outermost atom lies at a depth of 0.0 Å for Al and 2.2 Å for Cu", "note": "The lattice lengths are the unstrained crystal's, and the bare levels the strained film's.", "bare_work_function_eV": 4.52}, "fit": "4 cells of CuAl₂(110) on 3 of FeF₂(101), with [001] along [010], in 78.9 Å² and 234 atoms; the film is strained by +0.8% and −3.6% in the plane and +1.1% along its normal", "values": {"electron_barrier_eV": 2.01, "hole_barrier_eV": 1.7, "work_of_separation_J_per_m2": 0.88, "shortest_distance_across_A": 1.85, "interface_dipole_eV": 0.23}, "standard_errors": {}, "definitions": {"electron_barrier_eV": "The substrate's conduction edge less the Fermi level.", "hole_barrier_eV": "The Fermi level less the substrate's valence edge.", "work_of_separation_J_per_m2": "The energy to part the interface into two relaxed slabs, with the film still strained.", "shortest_distance_across_A": "The shortest distance between an atom of the substrate and one of the film.", "interface_dipole_eV": "How far joining raises the film's levels against the substrate's, from where a common vacuum level puts them."}, "search": ["the learned potential PET-MAD, with D3's dispersion, relaxed 32 placings of 2 pairs of endings, and has a work of separation of 1.11 J/m² for this one", "FeF₂ ends, before relaxing and in one cell of its face, in F₂, Fe₂ at 0.8 Å, F₂ at 1.6 Å, F₂ at 2.7 Å", "CuAl₂ ends, before relaxing and in one cell of its face, in Al₂, Al at 1.3 Å, Cu₂ at 2.1 Å, Al at 2.9 Å", "the potential has no spin, and was given Zn in place of Fe"], "other_endings": ["in the same DFT with CuAl₂ ending in Al, Cu₂ at 0.8 Å, Al at 1.5 Å, Al₂ at 2.9 Å, which ranks 0.04 J/m² behind: electron barrier 2.06 eV, hole barrier 1.65 eV, dipole +0.05 eV and work of separation 0.84 J/m², with a bare work function of 4.38 eV for CuAl₂ and Al–F nearest across (its joined cell's furthest atom, of F, moved 0.66 Å; less sure, for a field in a slab and an unsettled relaxation)"], "bonding": "shortest distance across 1.85 Å (Al–F, the film's atom first); contacts within 1.17 times their covalent radii and 0.7 Å of both atoms' shortest: Al–F 5.1 per nm² at 1.85–1.87 Å, Al–Fe 5.1 per nm² at 2.59–2.64 Å", "magnetism": ["bulk FeF₂ is antiferromagnetic, with 3.7 µB on Fe, which came lowest from 7 collinear starts in VASP's r²SCAN before it was relaxed; longer and non-collinear orders weren't tried, and the real crystal's may differ", "in our DFT code's spheres, which differ from VASP's, its magnetic atoms nearest the interface have 3.2 to 3.3 µB on Fe, against 3.3 µB on Fe at the bare face; inside the slab they have 3.4 µB on Fe", "FeF₂'s cells are counted as magnetic ones, and its slab's moments needn't cancel", "with spins started as in the bulk, the joined cell has 0.1 µB, and its parts 0.0"], "moments_of_the_structures_atoms_bohr_magnetons": [0.01, -0.01, 3.32, -3.32, -0.01, 0.01, -0.03, 0.03, 3.39, -3.39, -0.02, 0.02, -0.01, 0.01, 3.38, -3.38, -0.0, 0.0, -0.0, 0.0, 3.38, -3.38, -0.0, 0.0, -0.0, 0.0, 3.38, -3.38, -0.0, 0.0, -0.0, 0.0, 3.38, -3.38, -0.0, 0.0, -0.01, 0.0, 3.38, -3.39, -0.01, 0.01, -0.01, 0.01, 3.4, -3.38, -0.01, -0.01, -0.01, 0.01, 3.26, -3.29, 0.0, -0.01, 0.01, -0.01, 3.32, -3.32, -0.01, 0.01, -0.03, 0.03, 3.39, -3.39, -0.02, 0.02, -0.01, 0.01, 3.38, -3.38, -0.0, 0.0, -0.0, 0.0, 3.38, -3.38, -0.0, 0.0, -0.0, 0.0, 3.38, -3.38, -0.0, 0.0, -0.0, 0.0, 3.38, -3.38, -0.0, 0.0, -0.0, 0.0, 3.39, -3.38, -0.01, 0.01, -0.01, 0.01, 3.42, -3.4, 0.0, -0.01, 0.0, 0.03, 3.27, -3.26, 0.0, 0.0, 0.01, -0.01, 3.32, -3.32, -0.01, 0.01, -0.03, 0.03, 3.39, -3.39, -0.02, 0.02, -0.01, 0.01, 3.38, -3.38, -0.0, 0.0, -0.0, 0.0, 3.38, -3.38, -0.0, 0.0, -0.0, 0.0, 3.38, -3.38, -0.0, 0.0, -0.0, 0.0, 3.38, -3.38, -0.0, 0.0, -0.0, 0.0, 3.38, -3.38, -0.01, 0.01, -0.01, 0.01, 3.38, -3.43, 0.01, 0.01, -0.03, 0.01, 3.28, -3.25, 0.01, 0.01, -0.0, 0.0, 0.0, -0.0, -0.0, 0.0, 0.0, 0.0, -0.0, -0.0, -0.0, 0.0, 0.0, -0.0, -0.01, 0.0, 0.02, -0.01, 0.0, -0.0, -0.0, 0.0, 0.0, -0.0, 0.0, 0.0, 0.0, 0.0, 0.0, -0.0, -0.0, 0.01, 0.0, -0.0, -0.01, 0.02, -0.0, -0.0, -0.0, 0.0, 0.0, -0.0, -0.0, 0.0, 0.0, 0.0, 0.0, 0.0, 0.0, 0.0, 0.01, -0.0, 0.0, -0.0, 0.0, 0.0, 0.0, -0.0, -0.0, 0.0, 0.0, -0.0, 0.0, -0.0, -0.0, -0.0, 0.0, -0.01, -0.0, 0.01, -0.0, -0.0], "structure": {"cell_A": [[4.618, 0.0, 0.0], [0.0, 17.082, 0.0], [0.0, 0.0, 50.4]], "symbols": "F F Fe Fe F F F F Fe Fe F F F F Fe Fe F F F F Fe Fe F F F F Fe Fe F F F F Fe Fe F F F F Fe Fe F F F F Fe Fe F F F F Fe Fe F F F F Fe Fe F F F F Fe Fe F F F F Fe Fe F F F F Fe Fe F F F F Fe Fe F F F F Fe Fe F F F F Fe Fe F F F F Fe Fe F F F F Fe Fe F F F F Fe Fe F F F F Fe Fe F F F F Fe Fe F F F F Fe Fe F F F F Fe Fe F F F F Fe Fe F F F F Fe Fe F F F F Fe Fe F F F F Fe Fe F F Al Cu Cu Al Al Al Al Cu Cu Al Al Al Al Cu Cu Al Al Al Al Cu Cu Al Al Al Al Cu Cu Al Al Al Al Cu Cu Al Al Al Al Cu Cu Al Al Al Al Cu Cu Al Al Al Al Cu Cu Al Al Al Al Cu Cu Al Al Al Al Cu Cu Al Al Al Al Cu Cu Al Al Al", "substrate_atoms": 162, "positions_from_the_learned_potential_A": [[1.36, 2.62, 7.4], [0.94, 16.86, 7.4], [0.15, 3.9, 8.19], [2.15, 1.06, 8.19], [3.24, 5.05, 8.88], [3.69, 2.2, 8.88], [1.39, 0.87, 10.04], [0.92, 3.71, 10.04], [4.58, 2.07, 10.74], [2.35, 4.92, 10.74], [3.22, 3.28, 11.55], [3.71, 0.43, 11.55], [1.39, 4.87, 12.55], [0.92, 2.02, 12.55], [0.0, 0.3, 13.37], [2.31, 3.15, 13.37], [3.23, 1.43, 14.18], [3.7, 4.28, 14.18], [1.39, 2.92, 15.26], [0.92, 0.07, 15.26], [0.0, 4.05, 16.07], [2.31, 1.2, 16.07], [3.23, 5.18, 16.88], [3.7, 2.33, 16.88], [1.39, 0.97, 17.96], [0.92, 3.82, 17.96], [0.0, 2.1, 18.77], [2.31, 4.95, 18.77], [3.23, 3.23, 19.58], [3.7, 0.38, 19.58], [1.39, 4.72, 20.66], [0.92, 1.87, 20.66], [0.0, 0.15, 21.47], [2.31, 3.0, 21.47], [3.23, 1.28, 22.29], [3.7, 4.13, 22.29], [1.39, 2.77, 23.36], [0.92, 5.61, 23.36], [0.0, 3.9, 24.17], [2.31, 1.05, 24.17], [3.23, 5.02, 24.99], [3.7, 2.18, 24.99], [1.46, 0.91, 26.06], [0.9, 3.72, 26.02], [4.6, 2.02, 26.74], [2.3, 4.97, 26.74], [3.24, 3.3, 27.5], [3.72, 0.49, 27.75], [1.33, 4.8, 28.55], [0.77, 2.05, 28.7], [0.16, 0.3, 29.58], [2.25, 3.14, 29.15], [3.13, 1.69, 30.31], [3.54, 4.24, 30.13], [1.36, 8.32, 7.4], [0.94, 5.47, 7.4], [0.15, 9.59, 8.19], [2.15, 6.75, 8.19], [3.24, 10.74, 8.88], [3.69, 7.89, 8.88], [1.39, 6.56, 10.04], [0.92, 9.41, 10.04], [4.58, 7.76, 10.74], [2.35, 10.61, 10.74], [3.22, 8.98, 11.55], [3.71, 6.13, 11.55], [1.39, 10.56, 12.55], [0.92, 7.71, 12.55], [0.0, 5.99, 13.37], [2.31, 8.84, 13.37], [3.23, 7.12, 14.18], [3.7, 9.97, 14.18], [1.39, 8.61, 15.26], [0.92, 5.77, 15.26], [-0.0, 9.74, 16.07], [2.31, 6.89, 16.07], [3.23, 10.87, 16.88], [3.7, 8.02, 16.88], [1.39, 6.66, 17.96], [0.92, 9.51, 17.96], [0.0, 7.79, 18.77], [2.31, 10.64, 18.77], [3.23, 8.92, 19.58], [3.7, 6.07, 19.58], [1.39, 10.41, 20.66], [0.92, 7.56, 20.66], [-0.0, 5.84, 21.47], [2.31, 8.69, 21.47], [3.23, 6.97, 22.29], [3.7, 9.82, 22.29], [1.39, 8.46, 23.36], [0.92, 11.31, 23.36], [-0.0, 9.59, 24.17], [2.31, 6.74, 24.17], [3.23, 10.72, 24.99], [3.7, 7.87, 24.99], [1.4, 6.64, 26.05], [0.83, 9.44, 26.1], [4.51, 7.76, 26.81], [2.33, 10.58, 26.75], [3.12, 8.94, 27.79], [3.7, 6.11, 27.71], [1.59, 10.68, 28.68], [0.75, 7.78, 28.68], [0.08, 6.07, 29.51], [2.12, 8.92, 29.58], [2.71, 6.63, 30.21], [3.99, 10.3, 30.22], [1.36, 14.01, 7.4], [0.94, 11.16, 7.4], [0.15, 15.29, 8.19], [2.15, 12.44, 8.19], [3.24, 16.44, 8.88], [3.69, 13.58, 8.88], [1.39, 12.26, 10.04], [0.92, 15.1, 10.04], [4.58, 13.46, 10.74], [2.35, 16.31, 10.74], [3.22, 14.67, 11.55], [3.71, 11.82, 11.55], [1.39, 16.25, 12.55], [0.92, 13.41, 12.55], [-0.0, 11.69, 13.37], [2.31, 14.54, 13.37], [3.23, 12.82, 14.18], [3.7, 15.66, 14.18], [1.39, 14.31, 15.26], [0.92, 11.46, 15.26], [-0.0, 15.43, 16.07], [2.31, 12.59, 16.07], [3.23, 16.56, 16.88], [3.7, 13.72, 16.88], [1.39, 12.36, 17.96], [0.92, 15.2, 17.96], [-0.0, 13.49, 18.77], [2.31, 16.33, 18.77], [3.23, 14.61, 19.58], [3.7, 11.77, 19.58], [1.39, 16.1, 20.66], [0.92, 13.26, 20.66], [-0.0, 11.54, 21.47], [2.31, 14.39, 21.47], [3.23, 12.67, 22.29], [3.7, 15.51, 22.29], [1.39, 14.16, 23.36], [0.92, 17.0, 23.36], [-0.0, 15.28, 24.17], [2.31, 12.44, 24.17], [3.23, 16.41, 24.99], [3.7, 13.57, 24.99], [1.41, 12.26, 26.02], [0.94, 15.17, 26.0], [0.03, 13.56, 26.73], [2.42, 16.32, 26.79], [3.26, 14.67, 27.67], [3.72, 11.85, 27.49], [1.41, 16.29, 28.53], [1.06, 13.41, 28.52], [0.12, 11.81, 29.12], [2.22, 14.73, 29.51], [3.61, 13.07, 30.18], [3.72, 15.86, 30.1], [1.55, 16.08, 43.0], [0.4, 13.94, 42.49], [2.71, 13.94, 42.49], [3.86, 16.08, 41.74], [1.56, 14.73, 40.37], [1.55, 0.35, 40.37], [3.86, 16.08, 39.03], [2.71, 13.94, 38.26], [0.4, 13.94, 38.26], [1.55, 16.08, 37.46], [3.83, 14.75, 36.15], [3.83, 0.34, 36.14], [1.5, 16.07, 34.75], [0.33, 13.9, 34.07], [2.64, 13.93, 34.04], [3.79, 16.05, 33.13], [1.42, 14.71, 31.99], [1.41, 0.23, 31.99], [1.55, 7.54, 43.0], [0.4, 5.4, 42.49], [2.71, 5.4, 42.49], [3.86, 7.54, 41.74], [1.56, 6.19, 40.37], [1.55, 8.89, 40.37], [3.86, 7.54, 39.03], [2.71, 5.4, 38.26], [0.4, 5.4, 38.26], [1.55, 7.54, 37.46], [3.89, 6.16, 36.09], [3.88, 8.84, 36.16], [1.61, 7.51, 34.76], [0.48, 5.41, 34.03], [2.79, 5.4, 33.69], [3.94, 7.58, 33.12], [1.65, 6.3, 31.65], [1.56, 8.9, 32.05], [3.86, 3.27, 43.0], [2.71, 1.13, 42.49], [0.4, 1.13, 42.49], [1.55, 3.27, 41.74], [3.86, 1.92, 40.37], [3.86, 4.62, 40.37], [1.55, 3.27, 39.03], [0.4, 1.13, 38.26], [2.71, 1.13, 38.26], [3.86, 3.27, 37.46], [1.55, 1.96, 36.15], [1.61, 4.63, 36.1], [3.9, 3.31, 34.77], [2.68, 1.15, 33.93], [0.37, 1.12, 34.11], [1.57, 3.24, 33.04], [3.96, 1.89, 31.93], [4.19, 4.58, 31.79], [3.86, 11.81, 43.0], [2.71, 9.67, 42.49], [0.4, 9.67, 42.49], [1.55, 11.81, 41.74], [3.86, 10.46, 40.37], [3.86, 13.16, 40.37], [1.55, 11.81, 39.03], [0.4, 9.67, 38.26], [2.71, 9.67, 38.26], [3.86, 11.81, 37.46], [1.56, 10.47, 36.17], [1.53, 13.14, 36.17], [3.82, 11.81, 34.82], [2.72, 9.67, 34.09], [0.41, 9.71, 34.07], [1.51, 11.8, 32.99], [3.83, 10.47, 32.0], [3.76, 13.11, 31.97]], "relaxed_positions_A": [[1.36, 2.62, 7.4], [0.94, 16.86, 7.4], [0.15, 3.9, 8.19], [2.15, 1.06, 8.19], [3.24, 5.05, 8.88], [3.69, 2.2, 8.88], [1.39, 0.87, 10.04], [0.92, 3.71, 10.04], [4.58, 2.07, 10.74], [2.35, 4.92, 10.74], [3.22, 3.28, 11.55], [3.71, 0.43, 11.55], [1.39, 4.87, 12.55], [0.92, 2.02, 12.55], [0.0, 0.3, 13.37], [2.31, 3.15, 13.37], [3.23, 1.43, 14.18], [3.7, 4.28, 14.18], [1.39, 2.92, 15.26], [0.92, 0.07, 15.26], [0.0, 4.05, 16.07], [2.31, 1.2, 16.07], [3.23, 5.18, 16.88], [3.7, 2.33, 16.88], [1.39, 0.97, 17.96], [0.92, 3.82, 17.96], [0.0, 2.1, 18.77], [2.31, 4.95, 18.77], [3.23, 3.23, 19.58], [3.7, 0.38, 19.58], [1.39, 4.72, 20.66], [0.92, 1.87, 20.66], [0.0, 0.15, 21.47], [2.31, 3.0, 21.47], [3.23, 1.28, 22.29], [3.7, 4.13, 22.29], [1.39, 2.77, 23.36], [0.92, 5.61, 23.36], [0.0, 3.9, 24.17], [2.31, 1.05, 24.17], [3.23, 5.02, 24.99], [3.7, 2.18, 24.99], [1.39, 0.92, 26.07], [0.9, 3.74, 26.08], [4.57, 2.03, 26.89], [2.32, 4.9, 26.87], [3.14, 3.14, 27.71], [3.72, 0.35, 27.71], [1.31, 4.79, 28.7], [0.85, 1.88, 28.81], [0.17, 0.23, 29.79], [2.09, 3.15, 29.58], [3.24, 1.59, 30.3], [3.6, 4.33, 30.12], [1.36, 8.32, 7.4], [0.94, 5.47, 7.4], [0.15, 9.59, 8.19], [2.15, 6.75, 8.19], [3.24, 10.74, 8.88], [3.69, 7.89, 8.88], [1.39, 6.56, 10.04], [0.92, 9.41, 10.04], [4.58, 7.76, 10.74], [2.35, 10.61, 10.74], [3.22, 8.98, 11.55], [3.71, 6.13, 11.55], [1.39, 10.56, 12.55], [0.92, 7.71, 12.55], [0.0, 5.99, 13.37], [2.31, 8.84, 13.37], [3.23, 7.12, 14.18], [3.7, 9.97, 14.18], [1.39, 8.61, 15.26], [0.92, 5.77, 15.26], [0.0, 9.74, 16.07], [2.31, 6.89, 16.07], [3.23, 10.87, 16.88], [3.7, 8.02, 16.88], [1.39, 6.66, 17.96], [0.92, 9.51, 17.96], [0.0, 7.79, 18.77], [2.31, 10.64, 18.77], [3.23, 8.92, 19.58], [3.7, 6.07, 19.58], [1.39, 10.41, 20.66], [0.92, 7.56, 20.66], [0.0, 5.84, 21.47], [2.31, 8.69, 21.47], [3.23, 6.97, 22.29], [3.7, 9.82, 22.29], [1.39, 8.46, 23.36], [0.92, 11.31, 23.36], [0.0, 9.59, 24.17], [2.31, 6.74, 24.17], [3.23, 10.72, 24.99], [3.7, 7.87, 24.99], [1.4, 6.6, 26.05], [0.92, 9.46, 26.08], [4.61, 7.73, 26.88], [2.38, 10.56, 26.88], [3.21, 8.86, 27.68], [3.77, 5.98, 27.61], [1.59, 10.46, 28.83], [0.88, 7.7, 28.74], [0.17, 6.04, 29.69], [2.31, 8.74, 29.72], [3.18, 7.04, 29.97], [3.84, 10.06, 30.22], [1.36, 14.01, 7.4], [0.94, 11.16, 7.4], [0.15, 15.29, 8.19], [2.15, 12.44, 8.19], [3.24, 16.44, 8.88], [3.69, 13.58, 8.88], [1.39, 12.26, 10.04], [0.92, 15.1, 10.04], [4.58, 13.46, 10.74], [2.35, 16.31, 10.74], [3.22, 14.67, 11.55], [3.71, 11.82, 11.55], [1.39, 16.25, 12.55], [0.92, 13.41, 12.55], [0.0, 11.69, 13.37], [2.31, 14.54, 13.37], [3.23, 12.82, 14.18], [3.7, 15.66, 14.18], [1.39, 14.31, 15.26], [0.92, 11.46, 15.26], [0.0, 15.43, 16.07], [2.31, 12.59, 16.07], [3.23, 16.56, 16.88], [3.7, 13.72, 16.88], [1.39, 12.36, 17.96], [0.92, 15.2, 17.96], [0.0, 13.49, 18.77], [2.31, 16.33, 18.77], [3.23, 14.61, 19.58], [3.7, 11.77, 19.58], [1.39, 16.1, 20.66], [0.92, 13.26, 20.66], [0.0, 11.54, 21.47], [2.31, 14.39, 21.47], [3.23, 12.67, 22.29], [3.7, 15.51, 22.29], [1.39, 14.16, 23.36], [0.92, 17.0, 23.36], [0.0, 15.28, 24.17], [2.31, 12.44, 24.17], [3.23, 16.41, 24.99], [3.7, 13.57, 24.99], [1.43, 12.28, 26.07], [0.96, 15.15, 26.03], [0.03, 13.46, 26.85], [2.36, 16.3, 26.87], [3.24, 14.57, 27.61], [3.83, 11.69, 27.67], [1.39, 16.18, 28.66], [1.1, 13.32, 28.66], [0.27, 11.68, 29.5], [2.25, 14.59, 29.62], [3.49, 12.94, 30.11], [3.72, 15.76, 29.99], [1.55, 16.05, 43.12], [0.4, 13.91, 42.61], [2.71, 13.91, 42.61], [3.86, 16.05, 41.86], [1.55, 14.7, 40.49], [1.55, 0.32, 40.49], [3.86, 16.05, 39.15], [2.71, 13.91, 38.38], [0.4, 13.91, 38.38], [1.55, 16.05, 37.58], [3.81, 14.71, 36.24], [3.82, 0.3, 36.25], [1.48, 16.03, 34.87], [0.29, 13.84, 34.15], [2.6, 13.89, 34.13], [3.77, 16.02, 33.29], [1.36, 14.62, 32.06], [1.4, 0.18, 32.11], [1.55, 7.51, 43.12], [0.4, 5.37, 42.61], [2.71, 5.37, 42.61], [3.86, 7.51, 41.86], [1.55, 6.16, 40.49], [1.55, 8.86, 40.49], [3.86, 7.51, 39.15], [2.71, 5.37, 38.38], [0.4, 5.37, 38.38], [1.55, 7.51, 37.58], [3.85, 6.15, 36.22], [3.84, 8.83, 36.27], [1.53, 7.48, 34.88], [0.39, 5.34, 34.17], [2.7, 5.34, 33.99], [3.82, 7.52, 33.3], [1.44, 6.19, 32.01], [1.47, 8.83, 32.16], [3.86, 3.24, 43.12], [2.71, 1.1, 42.61], [0.4, 1.1, 42.61], [1.55, 3.24, 41.86], [3.86, 1.89, 40.49], [3.86, 4.59, 40.49], [1.55, 3.24, 39.15], [0.4, 1.1, 38.38], [2.71, 1.1, 38.38], [3.86, 3.24, 37.58], [1.54, 1.91, 36.26], [1.55, 4.58, 36.24], [3.83, 3.24, 34.88], [2.66, 1.12, 34.04], [0.36, 1.11, 34.22], [1.57, 3.22, 33.02], [3.93, 1.83, 32.0], [3.96, 4.51, 31.94], [3.86, 11.78, 43.12], [2.71, 9.64, 42.61], [0.4, 9.64, 42.61], [1.55, 11.78, 41.86], [3.86, 10.43, 40.49], [3.86, 13.13, 40.49], [1.55, 11.78, 39.15], [0.4, 9.64, 38.38], [2.71, 9.64, 38.38], [3.86, 11.78, 37.58], [1.53, 10.45, 36.28], [1.51, 13.12, 36.27], [3.76, 11.77, 34.89], [2.65, 9.63, 34.2], [0.34, 9.69, 34.17], [1.45, 11.74, 33.04], [3.75, 10.38, 32.04], [3.69, 13.07, 31.97]], "largest_force_eV_per_A": 0.079}, "notes_on_the_results": {"warnings": ["The slab of FeF₂ carries a field, by which its levels are put 0.17 eV higher at the interface than in its middle. The values are less sure for that.", "FeF₂'s d shells can be filled in several ways of nearly equal energy, and no lower one was sought, in the bulk or in a slab. Its gap and the work are less sure for that."]}, "run_times": ["structure search with the learned potential PET-MAD and D3 (234 atoms): 676 s on 16 vCPUs (AMD EPYC).", "r²SCAN+rVV10 potentials and edges of a bulk crystal in our DFT code (6 atoms): 6 s on 16 vCPUs (AMD EPYC).", "HSE06 band edges of a bulk crystal in our DFT code (6 atoms): 11 s on 16 vCPUs (AMD EPYC).", "r²SCAN+rVV10 relaxation of a slab in our DFT code, 6 runs (234 atoms): 3,699 to 6,926 s each on 60 vCPUs (AMD EPYC, Intel Xeon).", "r²SCAN+rVV10 single point of a slab in our DFT code, 3 runs (162 to 234 atoms): 363 to 800 s each on 60 vCPUs (AMD EPYC, Intel Xeon).", "r²SCAN+rVV10 relaxation of a slab in our DFT code, 3 runs (72 to 162 atoms): 90 to 2,877 s each on 16 vCPUs (AMD EPYC).", "r²SCAN+rVV10 single point of a slab in our DFT code, 2 runs (72 atoms): 45 to 62 s each on 16 vCPUs (AMD EPYC, Intel Xeon)."]}